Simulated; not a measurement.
{"material": "P6/mmm NbB₂(0001) on P31c Si₃N₄(10-10)", "family": "metals on semiconductors and insulators", "design": {"substrate": "Si3N4 P31c", "film": "NbB2", "fit": 1}, "method": "One abrupt interface between two stoichiometric slabs in vacuum, at 0 K, with the film strained to the substrate. Indices are on the axes of each space group's standard setting. Each crystal was relaxed beforehand in r²SCAN+rVV10 in VASP. The learned potential PET-MAD ranked its faces and endings, and with D3 chose the arrangement, and but for magnetic metals and some other magnets set the film's thinning and inner displacements and each slab's far face, which DFT holds as they are. r²SCAN+rVV10 in our DFT code (PAW, 480 eV, dipole correction) relaxed up to 6 Å on each side of the interface, and the same atoms of each slab alone, for up to three pairs of endings. The values are those of the pair with the highest work of separation less the cost of its two cuts, which is the potential's less what the bare slabs gain in DFT. Band edges are those of the unstrained bulk crystals in HSE06, plus any spin–orbit shift from r²SCAN in VASP, lined up by the atoms' potentials in each slab's middle, and followed to the interface along any field there.", "check_against_measurements": {"summary": "The barriers were compared with published measurements on 249 pairs, whatever face was measured and with a pair's two barriers related by its measured gap, and were 0.45 eV off for electrons and 0.53 for holes (root mean square), with the largest misses on wide gaps. Their differences between two substrates under one metal beat predicting none, though for electrons only narrowly without the gaps of over 5 eV, but those between two metals on one substrate didn't: they were 0.44 eV off against 0.38, though 70% of those measured at 0.2 eV or more had the right sign. The works were compared with those of 62 pairs, mostly from liquid drops on ceramics or glass and then raised by 28% (the median by which the solid metals' calculated surface energies exceed their liquids' measured surface tensions), and were 0.76 J/m² too high on average, most of all on nitrides, SiC and diamond, and their differences were worse than predicting none (1.04 against 0.54 J/m²). The dipole is unchecked. Where two metals' barriers were calculated to differ by 0.65 eV or more, the measured difference was typically a third of that, so a ranking of metals is the calculation's, and may not hold in real contacts. The 25 electron barriers that were calculated at 0.6 eV or less, with 1.5 eV or more for holes, were 0.5 eV too low on average. About a fifth of the library was added after this comparison: most of its magnets, ordered alloys and semimetals, every crystal of over 24 atoms, and those with Pr, Nd or a noble gas. Eleven electron barriers with those metals, seven of them Cr's, were then 0.77 eV off, or 0.43 without Cr on BN, which was 2.2 eV too low. Three more were stopped unfinished.", "properties": {"electron barrier": {"bar": "missed, with an error in a change of substrate of 0.63 eV, against a bar of 0.40 and 1.31 for predicting no change", "least_change_taken_as_resolved": "0.65 eV"}, "hole barrier": {"bar": "missed, with an error in a change of substrate of 0.80 eV, against a bar of 0.40 and 1.71 for predicting no change", "least_change_taken_as_resolved": "0.8 eV"}}, "failed": {"a barrier's change between two metals on one substrate": "an error of 0.44 eV, against a bar of 0.40 and 0.38 for predicting no change", "work of separation": "an error in a change of 1.04 J/m², against a bar of 0.45 and 0.54 for predicting no change"}}, "known_limit": "Against measurements of liquid metals on crystals with a gap, this method's works of separation did worse than predicting no change. They are those of ideal, clean faces, and can be many times the measured ones, above all on diamond, SiC and nitrides.", "warnings": ["Only those faces of Si₃N₄ that have small cells were tried, so it may have one of lower energy.", "Nothing tests how far the two crystals would react in time, or whether this interface could be grown. Other faces, endings or oxygen contents can give very different values."], "caution": "Some of these results are doubtful; see the notes after them.", "substrate": {"formula": "Si3N4", "space_group": "P31c", "lattice_lengths_A": [7.744, 7.744, 5.614], "face": "(10-10)", "cells_in_the_ending": 1, "outer_planes_before_relaxing": "N₂, Si₂N at 0.5 Å, Si at 1.1 Å, Si at 1.7 Å (the cut goes through a plane of N₄, and leaves it partly filled, with N₂)", "on_the_relaxed_bare_face": "each element's outermost atom lies at a depth of 0.0 Å for N and 0.7 Å for Si", "hse06_gap_eV": 6.14, "r2scan_rvv10_gap_without_spin_orbit_coupling_eV": 5.31, "spin_orbit_coupling_included": false, "bare_ionisation_energy_eV": 8.44, "bare_electron_affinity_eV": 2.3}, "film": {"formula": "NbB2", "space_group": "P6/mmm", "lattice_lengths_A": [3.098, 3.098, 3.32], "face": "(0001)", "cells_in_the_ending": 1, "outer_planes_before_relaxing": "Nb, B₂ at 1.7 Å", "on_the_relaxed_bare_face": "each element's outermost atom lies at a depth of 0.0 Å for Nb and 1.5 Å for B", "note": "The lattice lengths are the unstrained crystal's, and the bare levels the strained film's.", "bare_work_function_eV": 4.58}, "fit": "10 cells of NbB₂(0001) on 2 of Si₃N₄(10-10), with [1-100] along [0001], in 86.9 Å² and 288 atoms; the film is strained by +4.6% and +0.0% in the plane and −1.5% along its normal", "values": {"electron_barrier_eV": 3.84, "hole_barrier_eV": 2.3, "work_of_separation_J_per_m2": 3.76, "shortest_distance_across_A": 2.0, "interface_dipole_eV": -1.56}, "standard_errors": {}, "definitions": {"electron_barrier_eV": "The substrate's conduction edge less the Fermi level.", "hole_barrier_eV": "The Fermi level less the substrate's valence edge.", "work_of_separation_J_per_m2": "The energy to part the interface into two relaxed slabs, with the film still strained.", "shortest_distance_across_A": "The shortest distance between an atom of the substrate and one of the film.", "interface_dipole_eV": "How far joining raises the film's levels against the substrate's, from where a common vacuum level puts them."}, "search": ["the learned potential PET-MAD, with D3's dispersion, relaxed 32 placings of 4 pairs of endings, and has a work of separation of 3.68 J/m² for this one", "Si₃N₄ ends, before relaxing and in one cell of its face, in N₂, Si₂N at 0.5 Å, Si at 1.1 Å, Si at 1.7 Å (the cut goes through a plane of N₄, and leaves it partly filled, with N₂)", "NbB₂ ends, before relaxing and in one cell of its face, in Nb, B₂ at 1.7 Å"], "other_endings": ["in the same DFT with Si₃N₄ ending in Si, SiN at 0.7 Å, N₄ at 1.2 Å, Si at 1.7 Å (the cut goes through a plane of Si₂, and leaves it partly filled, with Si), which ranks 0.96 J/m² behind: electron barrier 3.68 eV, hole barrier 2.46 eV, dipole +0.38 eV and work of separation 2.58 J/m², with a bare ionisation energy of 6.66 eV for Si₃N₄ and Nb–N nearest across (its joined cell's furthest atom, of Si, moved 0.94 Å; less sure, for states deep in a bare slab's gap)"], "bonding": "shortest distance across 2.00 Å (Nb–N, the film's atom first); contacts within 1.17 times their covalent radii and 0.7 Å of both atoms' shortest: Nb–N 18.4 per nm² at 2.00–2.70 Å, Nb–Si 11.5 per nm² at 2.59–2.93 Å", "structure": {"cell_A": [[5.614, 0.0, 0.0], [0.0, 15.488, 0.0], [0.0, 0.0, 46.08]], "symbols": "N N N Si Si Si Si N N N N N Si Si Si Si N N N N N Si Si Si Si N N N N N N Si Si Si Si N N N N N Si Si Si Si N N N N N Si Si Si Si N N N N N N Si Si Si Si N N N N N Si Si Si Si N N N N N Si Si Si Si N N N N N N Si Si Si Si N N N N N Si Si Si Si N N N N N Si Si Si Si N N N N N N Si Si Si Si N N N N N Si Si Si Si N N N N N Si Si Si Si N N N N N N Si Si Si Si N N N N N Si Si Si Si N N N N N Si Si Si Si N N N B B Nb B B Nb B B Nb B B Nb B B Nb B B Nb B B Nb B B Nb B B Nb B B Nb B B Nb B B Nb B B Nb B B Nb B B Nb B B Nb B B Nb B B Nb B B Nb B B Nb B B Nb B B Nb B B Nb B B Nb B B Nb B B Nb B B Nb B B Nb B B Nb B B Nb B B Nb B B Nb B B Nb B B Nb B B Nb B B Nb B B Nb B B Nb B B Nb B B Nb", "substrate_atoms": 168, "positions_from_the_learned_potential_A": [[2.78, 3.97, 7.1], [0.84, 6.24, 6.52], [1.52, 1.29, 6.7], [0.68, 0.01, 7.21], [1.84, 5.33, 7.4], [1.75, 2.57, 7.71], [4.16, 3.57, 8.37], [0.14, 2.8, 8.61], [3.02, 2.41, 8.91], [5.45, 0.0, 8.75], [1.54, 5.55, 9.08], [4.27, 5.07, 9.28], [5.6, 6.18, 9.53], [5.58, 1.43, 9.8], [2.8, 5.23, 10.19], [2.79, 2.24, 10.56], [1.44, 1.18, 10.77], [4.35, 1.65, 11.06], [2.49, 3.85, 11.17], [0.18, 6.54, 11.22], [2.99, 6.52, 11.31], [1.59, 7.45, 11.68], [4.45, 6.43, 12.26], [4.45, 1.63, 12.8], [2.81, 4.09, 12.83], [4.34, 4.9, 13.08], [3.02, 2.45, 13.36], [1.64, 7.74, 13.38], [4.45, 7.74, 13.38], [0.22, 2.45, 13.4], [1.53, 4.9, 13.69], [5.61, 4.09, 13.93], [1.64, 1.63, 13.96], [1.64, 6.43, 14.5], [4.45, 7.43, 15.08], [0.22, 6.5, 15.5], [3.02, 6.54, 15.52], [5.3, 3.87, 15.62], [1.53, 1.69, 15.69], [4.34, 1.16, 16.0], [5.61, 2.3, 16.27], [5.61, 5.22, 16.65], [2.81, 1.35, 16.82], [2.81, 6.17, 17.2], [1.53, 5.03, 17.47], [4.34, 5.56, 17.78], [2.49, 7.74, 17.85], [0.22, 2.66, 17.96], [3.02, 2.63, 17.98], [1.64, 3.56, 18.39], [4.45, 2.56, 18.97], [4.45, 5.5, 19.51], [2.81, 0.22, 19.54], [4.34, 1.03, 19.78], [3.02, 6.32, 20.07], [1.64, 3.87, 20.09], [4.45, 3.87, 20.09], [0.22, 6.32, 20.11], [1.53, 1.03, 20.39], [5.61, 0.22, 20.64], [1.64, 5.5, 20.67], [1.62, 2.56, 21.19], [4.43, 3.56, 21.8], [0.21, 2.62, 22.19], [3.0, 2.65, 22.2], [5.27, 15.49, 22.33], [1.5, 5.55, 22.39], [4.28, 4.99, 22.78], [5.58, 6.15, 22.99], [5.61, 1.35, 23.35], [2.72, 5.22, 23.58], [2.74, 2.29, 23.86], [1.51, 1.12, 24.23], [4.32, 1.85, 24.42], [2.24, 3.82, 24.53], [0.22, 6.47, 24.68], [2.98, 6.5, 24.71], [1.6, 7.43, 25.26], [4.42, 6.46, 25.67], [4.39, 1.9, 26.12], [1.63, 3.63, 26.15], [4.28, 5.29, 26.92], [2.7, 2.28, 26.7], [4.64, 0.25, 26.68], [2.78, 11.72, 7.1], [0.84, 13.99, 6.52], [1.52, 9.03, 6.7], [0.68, 7.75, 7.21], [1.84, 13.07, 7.4], [1.75, 10.31, 7.71], [4.16, 11.32, 8.37], [0.14, 10.54, 8.61], [3.02, 10.15, 8.91], [5.45, 7.74, 8.75], [1.54, 13.3, 9.08], [4.27, 12.81, 9.28], [5.6, 13.92, 9.53], [5.58, 9.18, 9.8], [2.8, 12.98, 10.19], [2.79, 9.98, 10.56], [1.44, 8.93, 10.77], [4.35, 9.4, 11.06], [2.49, 11.59, 11.17], [0.18, 14.29, 11.22], [2.99, 14.26, 11.31], [1.59, 15.2, 11.68], [4.45, 14.17, 12.26], [4.45, 9.37, 12.8], [2.81, 11.84, 12.83], [4.34, 12.64, 13.08], [3.02, 10.2, 13.36], [1.64, 15.49, 13.38], [4.45, 15.49, 13.38], [0.22, 10.2, 13.4], [1.53, 12.64, 13.69], [5.61, 11.84, 13.93], [1.64, 9.37, 13.96], [1.64, 14.17, 14.5], [4.45, 15.17, 15.08], [0.22, 14.24, 15.5], [3.02, 14.28, 15.52], [5.3, 11.62, 15.62], [1.53, 9.43, 15.69], [4.34, 8.9, 16.0], [5.61, 10.05, 16.27], [5.61, 12.97, 16.65], [2.81, 9.09, 16.82], [2.81, 13.92, 17.2], [1.53, 12.77, 17.47], [4.34, 13.3, 17.78], [2.49, 15.49, 17.85], [0.22, 10.41, 17.96], [3.02, 10.37, 17.98], [1.64, 11.3, 18.39], [4.45, 10.3, 18.97], [4.45, 13.24, 19.51], [2.81, 7.97, 19.54], [4.34, 8.77, 19.78], [3.02, 14.07, 20.07], [1.64, 11.62, 20.09], [4.45, 11.62, 20.09], [0.22, 14.07, 20.11], [1.53, 8.77, 20.39], [5.61, 7.97, 20.64], [1.64, 13.24, 20.67], [1.67, 10.3, 21.19], [4.47, 11.3, 21.79], [0.26, 10.37, 22.16], [3.05, 10.39, 22.2], [5.28, 7.72, 22.32], [1.56, 13.35, 22.39], [4.36, 12.76, 22.73], [0.03, 13.92, 22.98], [0.07, 9.09, 23.29], [2.82, 13.0, 23.54], [2.83, 10.03, 23.9], [1.56, 8.85, 24.17], [4.45, 9.55, 24.37], [2.37, 11.62, 24.47], [0.29, 14.25, 24.66], [3.08, 14.26, 24.73], [1.68, 15.15, 25.26], [4.53, 14.27, 25.69], [4.57, 9.54, 26.07], [2.03, 11.47, 26.15], [4.76, 13.07, 26.91], [2.95, 10.04, 26.36], [4.46, 7.88, 26.66], [2.2, 2.15, 39.56], [1.29, 3.7, 39.56], [0.35, 2.15, 37.96], [2.21, 2.15, 36.31], [1.29, 3.7, 36.31], [0.35, 2.15, 34.67], [2.21, 2.15, 33.03], [1.29, 3.7, 33.04], [0.36, 2.15, 31.38], [2.23, 2.14, 29.75], [1.35, 3.69, 29.73], [0.4, 2.12, 28.18], [2.2, 5.25, 39.56], [1.29, 6.79, 39.56], [0.35, 5.24, 37.96], [2.21, 5.25, 36.31], [1.29, 6.8, 36.31], [0.35, 5.25, 34.67], [2.21, 5.25, 33.03], [1.29, 6.8, 33.04], [0.39, 5.24, 31.37], [2.28, 5.23, 29.75], [1.34, 6.78, 29.7], [0.38, 5.17, 28.18], [5.01, 3.7, 39.56], [4.1, 5.24, 39.56], [3.15, 3.7, 37.96], [5.02, 3.7, 36.31], [4.09, 5.25, 36.31], [3.15, 3.7, 34.67], [5.02, 3.7, 33.03], [4.1, 5.25, 33.04], [3.18, 3.7, 31.37], [5.08, 3.69, 29.74], [4.16, 5.28, 29.81], [3.3, 3.79, 28.2], [2.2, 8.34, 39.56], [1.29, 9.89, 39.56], [0.35, 8.34, 37.96], [2.21, 8.34, 36.31], [1.29, 9.89, 36.31], [0.35, 8.35, 34.67], [2.21, 8.35, 33.03], [1.29, 9.89, 33.04], [0.36, 8.34, 31.38], [2.21, 8.34, 29.78], [1.24, 9.89, 29.73], [0.36, 8.29, 28.16], [5.01, 6.79, 39.56], [4.1, 8.34, 39.56], [3.15, 6.79, 37.96], [5.02, 6.8, 36.31], [4.09, 8.34, 36.31], [3.15, 6.8, 34.67], [5.02, 6.8, 33.03], [4.1, 8.35, 33.04], [3.17, 6.8, 31.39], [5.08, 6.8, 29.76], [4.11, 8.35, 29.77], [3.28, 6.79, 28.21], [2.2, 11.44, 39.56], [1.29, 12.99, 39.56], [0.35, 11.44, 37.96], [2.21, 11.44, 36.31], [1.29, 12.99, 36.31], [0.35, 11.44, 34.67], [2.21, 11.44, 33.03], [1.29, 12.99, 33.04], [0.33, 11.44, 31.39], [2.13, 11.45, 29.75], [1.22, 12.99, 29.74], [0.25, 11.54, 28.08], [5.01, 9.89, 39.56], [4.1, 11.44, 39.56], [3.15, 9.89, 37.96], [5.02, 9.89, 36.31], [4.09, 11.44, 36.31], [3.15, 9.9, 34.67], [5.02, 9.89, 33.03], [4.1, 11.44, 33.04], [3.14, 9.9, 31.43], [5.01, 9.9, 29.72], [4.07, 11.45, 29.76], [3.07, 9.89, 28.34], [2.2, 14.54, 39.56], [1.29, 0.6, 39.56], [0.35, 14.54, 37.96], [2.21, 14.54, 36.31], [1.29, 0.6, 36.31], [0.35, 14.54, 34.67], [2.21, 14.54, 33.03], [1.29, 0.6, 33.04], [0.33, 14.54, 31.38], [2.14, 14.54, 29.71], [1.26, 0.6, 29.77], [0.23, 14.55, 28.18], [5.01, 12.99, 39.56], [4.1, 14.54, 39.56], [3.15, 12.99, 37.96], [5.02, 12.99, 36.31], [4.09, 14.54, 36.31], [3.15, 12.99, 34.67], [5.02, 12.99, 33.03], [4.1, 14.54, 33.04], [3.12, 12.99, 31.39], [4.99, 13.0, 29.78], [4.05, 14.54, 29.77], [3.14, 13.0, 28.28], [5.01, 0.6, 39.56], [4.1, 2.15, 39.56], [3.15, 0.6, 37.96], [5.02, 0.6, 36.31], [4.09, 2.15, 36.31], [3.15, 0.6, 34.67], [5.02, 0.6, 33.03], [4.1, 2.15, 33.04], [3.14, 0.6, 31.37], [5.0, 0.6, 29.74], [4.11, 2.15, 29.73], [3.04, 0.6, 28.17]], "relaxed_positions_A": [[2.78, 3.97, 7.1], [0.84, 6.24, 6.52], [1.52, 1.29, 6.7], [0.68, 0.01, 7.21], [1.84, 5.33, 7.4], [1.75, 2.57, 7.71], [4.16, 3.57, 8.37], [0.14, 2.8, 8.61], [3.02, 2.41, 8.91], [5.45, 0.0, 8.75], [1.54, 5.55, 9.08], [4.27, 5.07, 9.28], [5.6, 6.18, 9.53], [5.58, 1.43, 9.8], [2.8, 5.23, 10.19], [2.79, 2.24, 10.56], [1.44, 1.18, 10.77], [4.35, 1.65, 11.06], [2.49, 3.85, 11.17], [0.18, 6.54, 11.22], [2.99, 6.52, 11.31], [1.59, 7.45, 11.68], [4.45, 6.43, 12.26], [4.45, 1.63, 12.8], [2.81, 4.09, 12.83], [4.34, 4.9, 13.08], [3.02, 2.45, 13.36], [1.64, 7.74, 13.38], [4.45, 7.74, 13.38], [0.22, 2.45, 13.4], [1.53, 4.9, 13.69], [5.61, 4.09, 13.93], [1.64, 1.63, 13.96], [1.64, 6.43, 14.5], [4.45, 7.43, 15.08], [0.22, 6.5, 15.5], [3.02, 6.54, 15.52], [5.3, 3.87, 15.62], [1.53, 1.69, 15.69], [4.34, 1.16, 16.0], [5.61, 2.3, 16.27], [5.61, 5.22, 16.65], [2.81, 1.35, 16.82], [2.81, 6.17, 17.2], [1.53, 5.03, 17.47], [4.34, 5.56, 17.78], [2.49, 7.74, 17.85], [0.22, 2.66, 17.96], [3.02, 2.63, 17.98], [1.64, 3.56, 18.39], [4.45, 2.56, 18.97], [4.45, 5.5, 19.51], [2.81, 0.22, 19.54], [4.34, 1.03, 19.78], [3.02, 6.32, 20.07], [1.64, 3.87, 20.09], [4.45, 3.87, 20.09], [0.22, 6.32, 20.11], [1.53, 1.03, 20.39], [5.61, 0.22, 20.64], [1.64, 5.5, 20.67], [1.63, 2.56, 21.2], [4.43, 3.56, 21.81], [0.22, 2.62, 22.2], [3.01, 2.64, 22.21], [5.28, 15.49, 22.33], [1.48, 5.56, 22.42], [4.27, 5.01, 22.8], [5.56, 6.17, 23.02], [5.63, 1.34, 23.36], [2.71, 5.22, 23.62], [2.76, 2.27, 23.88], [1.53, 1.09, 24.22], [4.35, 1.82, 24.44], [2.27, 3.8, 24.56], [0.12, 6.55, 24.72], [2.91, 6.5, 24.78], [1.53, 7.46, 25.33], [4.35, 6.52, 25.73], [4.47, 1.83, 26.16], [1.7, 3.58, 26.18], [4.33, 5.28, 26.95], [2.76, 2.23, 26.72], [4.6, 0.14, 26.65], [2.78, 11.72, 7.1], [0.84, 13.99, 6.52], [1.52, 9.03, 6.7], [0.68, 7.75, 7.21], [1.84, 13.07, 7.4], [1.75, 10.31, 7.71], [4.16, 11.32, 8.37], [0.14, 10.54, 8.61], [3.02, 10.15, 8.91], [5.45, 7.74, 8.75], [1.54, 13.3, 9.08], [4.27, 12.81, 9.28], [5.6, 13.92, 9.53], [5.58, 9.18, 9.8], [2.8, 12.98, 10.19], [2.79, 9.98, 10.56], [1.44, 8.93, 10.77], [4.35, 9.4, 11.06], [2.49, 11.59, 11.17], [0.18, 14.29, 11.22], [2.99, 14.26, 11.31], [1.59, 15.2, 11.68], [4.45, 14.17, 12.26], [4.45, 9.37, 12.8], [2.81, 11.84, 12.83], [4.34, 12.64, 13.08], [3.02, 10.2, 13.36], [1.64, 15.49, 13.38], [4.45, 15.49, 13.38], [0.22, 10.2, 13.4], [1.53, 12.64, 13.69], [5.61, 11.84, 13.93], [1.64, 9.37, 13.96], [1.64, 14.17, 14.5], [4.45, 15.17, 15.08], [0.22, 14.24, 15.5], [3.02, 14.28, 15.52], [5.3, 11.62, 15.62], [1.53, 9.43, 15.69], [4.34, 8.9, 16.0], [5.61, 10.05, 16.27], [5.61, 12.97, 16.65], [2.81, 9.09, 16.82], [2.81, 13.92, 17.2], [1.53, 12.77, 17.47], [4.34, 13.3, 17.78], [2.49, 15.49, 17.85], [0.22, 10.41, 17.96], [3.02, 10.37, 17.98], [1.64, 11.3, 18.39], [4.45, 10.3, 18.97], [4.45, 13.24, 19.51], [2.81, 7.97, 19.54], [4.34, 8.77, 19.78], [3.02, 14.07, 20.07], [1.64, 11.62, 20.09], [4.45, 11.62, 20.09], [0.22, 14.07, 20.11], [1.53, 8.77, 20.39], [5.61, 7.97, 20.64], [1.64, 13.24, 20.67], [1.67, 10.3, 21.19], [4.47, 11.29, 21.78], [0.26, 10.37, 22.17], [3.07, 10.36, 22.18], [5.29, 7.74, 22.33], [1.56, 13.34, 22.38], [4.35, 12.75, 22.72], [0.02, 13.91, 22.96], [0.07, 9.09, 23.32], [2.81, 12.97, 23.52], [2.83, 10.0, 23.85], [1.57, 8.87, 24.2], [4.43, 9.54, 24.41], [2.33, 11.57, 24.42], [0.28, 14.22, 24.63], [3.08, 14.19, 24.73], [1.66, 15.1, 25.25], [4.54, 14.18, 25.68], [4.76, 9.63, 26.1], [2.07, 11.55, 26.11], [4.93, 13.03, 26.91], [3.41, 10.64, 26.62], [4.3, 8.0, 26.76], [2.31, 2.02, 39.54], [1.41, 3.57, 39.54], [0.46, 2.02, 37.94], [2.32, 2.02, 36.29], [1.4, 3.57, 36.29], [0.46, 2.03, 34.65], [2.32, 2.03, 33.02], [1.4, 3.57, 33.02], [0.46, 2.03, 31.4], [2.34, 2.03, 29.77], [1.47, 3.58, 29.71], [0.5, 2.08, 28.18], [2.31, 5.12, 39.54], [1.41, 6.67, 39.54], [0.46, 5.12, 37.94], [2.32, 5.12, 36.29], [1.4, 6.67, 36.29], [0.46, 5.12, 34.65], [2.32, 5.12, 33.02], [1.4, 6.67, 33.02], [0.49, 5.13, 31.39], [2.36, 5.11, 29.76], [1.43, 6.65, 29.71], [0.46, 5.11, 28.18], [5.12, 3.57, 39.54], [4.21, 5.12, 39.54], [3.26, 3.57, 37.94], [5.13, 3.57, 36.29], [4.21, 5.12, 36.29], [3.26, 3.57, 34.65], [5.13, 3.57, 33.02], [4.21, 5.12, 33.02], [3.29, 3.57, 31.39], [5.18, 3.58, 29.73], [4.28, 5.16, 29.83], [3.41, 3.69, 28.2], [2.31, 8.22, 39.54], [1.41, 9.77, 39.54], [0.46, 8.22, 37.94], [2.32, 8.22, 36.29], [1.4, 9.77, 36.29], [0.46, 8.22, 34.65], [2.32, 8.22, 33.02], [1.4, 9.77, 33.02], [0.46, 8.22, 31.39], [2.27, 8.2, 29.83], [1.37, 9.75, 29.72], [0.49, 8.21, 28.08], [5.12, 6.67, 39.54], [4.21, 8.22, 39.54], [3.26, 6.67, 37.94], [5.13, 6.67, 36.29], [4.21, 8.22, 36.29], [3.26, 6.67, 34.65], [5.13, 6.67, 33.02], [4.21, 8.22, 33.02], [3.26, 6.67, 31.42], [5.17, 6.69, 29.75], [4.25, 8.2, 29.8], [3.36, 6.68, 28.3], [2.31, 11.32, 39.54], [1.41, 12.86, 39.54], [0.46, 11.31, 37.94], [2.32, 11.32, 36.29], [1.4, 12.87, 36.29], [0.46, 11.32, 34.65], [2.32, 11.32, 33.02], [1.4, 12.87, 33.02], [0.44, 11.31, 31.38], [2.25, 11.3, 29.73], [1.35, 12.86, 29.72], [0.38, 11.42, 28.07], [5.12, 9.77, 39.54], [4.21, 11.31, 39.54], [3.26, 9.77, 37.94], [5.13, 9.77, 36.29], [4.21, 11.32, 36.29], [3.26, 9.77, 34.65], [5.13, 9.77, 33.02], [4.21, 11.32, 33.02], [3.25, 9.77, 31.43], [5.13, 9.77, 29.72], [4.17, 11.3, 29.75], [3.22, 9.66, 28.36], [2.31, 14.41, 39.54], [1.41, 0.47, 39.54], [0.46, 14.41, 37.94], [2.32, 14.41, 36.29], [1.4, 0.47, 36.29], [0.46, 14.42, 34.65], [2.32, 14.42, 33.02], [1.4, 0.48, 33.02], [0.46, 14.42, 31.37], [2.27, 14.41, 29.66], [1.38, 0.5, 29.76], [0.34, 14.45, 28.14], [5.12, 12.86, 39.54], [4.21, 14.41, 39.54], [3.26, 12.86, 37.94], [5.13, 12.86, 36.29], [4.21, 14.41, 36.29], [3.26, 12.87, 34.65], [5.13, 12.87, 33.02], [4.21, 14.42, 33.02], [3.24, 12.87, 31.38], [5.12, 12.88, 29.77], [4.18, 14.41, 29.73], [3.29, 12.79, 28.23], [5.12, 0.47, 39.54], [4.21, 2.02, 39.54], [3.26, 0.47, 37.94], [5.13, 0.47, 36.29], [4.21, 2.02, 36.29], [3.26, 0.48, 34.65], [5.13, 0.48, 33.02], [4.21, 2.03, 33.02], [3.27, 0.47, 31.38], [5.12, 0.49, 29.71], [4.23, 2.04, 29.73], [3.18, 0.51, 28.2]], "largest_force_eV_per_A": 0.102}, "notes_on_the_results": {"warnings": ["Si₃N₄'s bare levels, and so the dipole, are those of its partly filled plane, and may be far from a real surface's. So may the line-up, where the crystals hardly bond.", "The joined cell has rearranged, moving an atom of Si in Si₃N₄ by 1.2 Å, and another search could end elsewhere.", "The crystals have begun to react or mix, and the values include that. These atoms have lost at least half of their shortest bonds to their own crystal, and are bonded to the other: 2 N of Si₃N₄ (from Si to Nb).", "Alone, the slab of Si₃N₄ has rearranged, moving an atom of N by 1.2 Å. Its bare levels are that slab's, and the work is measured against it."]}, "run_times": ["structure search with the learned potential PET-MAD and D3 (288 atoms): 756 s on 16 vCPUs (Intel Xeon).", "r²SCAN+rVV10 potentials and edges of a bulk crystal in our DFT code (28 atoms): 8 s on 16 vCPUs (AMD EPYC).", "HSE06 band edges of a bulk crystal in our DFT code (28 atoms): 12 s on 16 vCPUs (AMD EPYC).", "r²SCAN+rVV10 relaxation of a slab in our DFT code, 6 runs (120 to 288 atoms): 198 to 3,611 s each on 16 vCPUs (Intel Xeon).", "r²SCAN+rVV10 single point of a slab in our DFT code, 5 runs (120 to 288 atoms): 97 to 641 s each on 16 vCPUs (Intel Xeon)."]}